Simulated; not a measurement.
{"series": "Wet etching by water, helped by NH₃, with 3 further water molecules: Si–SiH₃, with H or SiH₃ on the centre", "what_changes": "the number of SiH₃ groups on the centre", "about": "These values are gathered from the members' own records, and the series may have further members that aren't given here. A pair of members is compared in the methods that have both. The methods disagree on it if two put it in opposite orders, each by more than any stated margin, and it's otherwise too close to tell if one is within that margin. Signs are counted likewise. A percentage is null where the mean size is within the margin. Agreement between methods doesn't show that they're right.", "quantities": [{"quantity": "the free-energy barrier at 25 °C, in kJ/mol, as the largest rise from the separate reactants, their complex or an intermediate", "methods_and_checks": ["Each cluster is a free molecule, whose name gives the bond that breaks after a dash, or as atoms 1 and 2 of its SMILES, and one step's rate isn't a film's etch rate. The functionals' values are def2-TZVPD single points by PySCF 2.15.1, in SMD water unless another continuum is named, on B3LYP-D4's structures, which a learned potential proposed, and with B3LYP-D4's vibrations. Any CCSD(T) is Psi4 1.11's DLPNO, with MP2's correction to the basis limit and ωB97M-V's solvation. The separate reactants are the cluster alone, and the etchant with its waters, each at 1 mol/L but for water, which is pure. Every method's barrier is along the path whose top is the lowest found by ωB97M-V, though it may start from a minimum beside that path, and every method's highest free energy is on that same path, which needn't be the lowest by the other methods. These calculations missed their check against measurements. ωB97M-V's barriers are 13 kJ/mol (17%) off on average for molecules in water, and order 49 of 53 clearly different pairs rightly, but its differences are about as far off as the measured ones are large. Against films' etch rates it's 27 kJ/mol (30%) off for Si, Ge and their compounds, and 44 (54%) too low for metals' oxides. It orders only 24 of 35 clear pairs of films rightly, and wrongly makes nitride faster than silica in dilute HF, and Ge slower than Si in H₂O₂.", "Water's own path also runs in such a bath, so a barrier above water's doesn't mean that this etchant slows the step."], "members": [{"member": "SiH₃–SiH₃", "note": "Associative.", "ωB97M-V": 80.1, "PBE0-D3(BJ)": 82.0, "r²SCAN-D4": 83.0, "LC-ωPBE-D3(BJ)": 93.8, "CCSD(T)": 92.8, "ωB97M-V in C-PCM": 83.6}, {"member": "SiH₂(SiH₃)–SiH₃", "note": "Associative.", "ωB97M-V": 85.0, "PBE0-D3(BJ)": 81.7, "r²SCAN-D4": 83.2, "LC-ωPBE-D3(BJ)": 92.8, "CCSD(T)": 100.4, "ωB97M-V in C-PCM": 90.6}, {"member": "SiH(SiH₃)₂–SiH₃", "note": "Associative.", "ωB97M-V": 101.9, "PBE0-D3(BJ)": 100.0, "r²SCAN-D4": 99.3, "LC-ωPBE-D3(BJ)": 113.3, "ωB97M-V in C-PCM": 105.8}, {"member": "Si(SiH₃)₃–SiH₃", "note": "Associative.", "ωB97M-V": 110.5, "PBE0-D3(BJ)": 106.6, "r²SCAN-D4": 107.6, "LC-ωPBE-D3(BJ)": 121.9, "ωB97M-V in C-PCM": 112.8}], "agreement": {"margin": 4.0, "all methods": {"on_each_member's_sign": {"agree": 4, "disagree": 0}, "on_each_pair's_order": {"agree": 5, "disagree": 0, "too_close_to_tell": 1}}, "PBE0-D3(BJ) against ωB97M-V": {"on_each_member's_sign": {"agree": 4, "disagree": 0}, "on_each_pair's_order": {"agree": 5, "disagree": 0, "too_close_to_tell": 1}, "mean_difference": -1.8, "mean_absolute_difference_as_percent_of_the_mean_size": 2.9, "mean_absolute_difference_in_changes_between_members_as_percent_of_their_mean_size": 17.4}, "r²SCAN-D4 against ωB97M-V": {"on_each_member's_sign": {"agree": 4, "disagree": 0}, "on_each_pair's_order": {"agree": 5, "disagree": 0, "too_close_to_tell": 1}, "mean_difference": -1.1, "mean_absolute_difference_as_percent_of_the_mean_size": 2.7, "mean_absolute_difference_in_changes_between_members_as_percent_of_their_mean_size": 16.8}, "LC-ωPBE-D3(BJ) against ωB97M-V": {"on_each_member's_sign": {"agree": 4, "disagree": 0}, "on_each_pair's_order": {"agree": 5, "disagree": 0, "too_close_to_tell": 1}, "mean_difference": 11.1, "mean_absolute_difference_as_percent_of_the_mean_size": 11.7, "mean_absolute_difference_in_changes_between_members_as_percent_of_their_mean_size": 16.4}, "ωB97M-V in C-PCM against ωB97M-V": {"on_each_member's_sign": {"agree": 4, "disagree": 0}, "on_each_pair's_order": {"agree": 6, "disagree": 0}, "mean_difference": 3.82, "mean_absolute_difference_as_percent_of_the_mean_size": 4.1, "mean_absolute_difference_in_changes_between_members_as_percent_of_their_mean_size": 9.5}, "CCSD(T) against ωB97M-V": {"on_each_member's_sign": {"agree": 2, "disagree": 0}, "on_each_pair's_order": {"agree": 1, "disagree": 0}, "mean_difference": 14.1, "mean_absolute_difference_as_percent_of_the_mean_size": 17.0, "mean_absolute_difference_in_changes_between_members_as_percent_of_their_mean_size": 55.1}}}, {"quantity": "the path's highest free energy above the separate reactants at 25 °C, in kJ/mol", "methods_and_checks": ["Each cluster is a free molecule, whose name gives the bond that breaks after a dash, or as atoms 1 and 2 of its SMILES, and one step's rate isn't a film's etch rate. The functionals' values are def2-TZVPD single points by PySCF 2.15.1, in SMD water unless another continuum is named, on B3LYP-D4's structures, which a learned potential proposed, and with B3LYP-D4's vibrations. Any CCSD(T) is Psi4 1.11's DLPNO, with MP2's correction to the basis limit and ωB97M-V's solvation. The separate reactants are the cluster alone, and the etchant with its waters, each at 1 mol/L but for water, which is pure. Every method's barrier is along the path whose top is the lowest found by ωB97M-V, though it may start from a minimum beside that path, and every method's highest free energy is on that same path, which needn't be the lowest by the other methods. These calculations missed their check against measurements. ωB97M-V's barriers are 13 kJ/mol (17%) off on average for molecules in water, and order 49 of 53 clearly different pairs rightly, but its differences are about as far off as the measured ones are large. Against films' etch rates it's 27 kJ/mol (30%) off for Si, Ge and their compounds, and 44 (54%) too low for metals' oxides. It orders only 24 of 35 clear pairs of films rightly, and wrongly makes nitride faster than silica in dilute HF, and Ge slower than Si in H₂O₂.", "Water's own path also runs in such a bath, so a barrier above water's doesn't mean that this etchant slows the step."], "members": [{"member": "SiH₃–SiH₃", "ωB97M-V": 80.1, "PBE0-D3(BJ)": 82.0, "r²SCAN-D4": 83.0, "LC-ωPBE-D3(BJ)": 93.8, "CCSD(T)": 92.8, "ωB97M-V in C-PCM": 83.6}, {"member": "SiH₂(SiH₃)–SiH₃", "ωB97M-V": 85.0, "PBE0-D3(BJ)": 81.7, "r²SCAN-D4": 83.2, "LC-ωPBE-D3(BJ)": 92.8, "CCSD(T)": 100.4, "ωB97M-V in C-PCM": 90.6}, {"member": "SiH(SiH₃)₂–SiH₃", "ωB97M-V": 101.9, "PBE0-D3(BJ)": 100.0, "r²SCAN-D4": 99.3, "LC-ωPBE-D3(BJ)": 113.3, "ωB97M-V in C-PCM": 105.8}, {"member": "Si(SiH₃)₃–SiH₃", "ωB97M-V": 110.5, "PBE0-D3(BJ)": 106.6, "r²SCAN-D4": 107.6, "LC-ωPBE-D3(BJ)": 121.9, "ωB97M-V in C-PCM": 112.8}], "agreement": {"margin": 4.0, "all methods": {"on_each_member's_sign": {"agree": 4, "disagree": 0}, "on_each_pair's_order": {"agree": 5, "disagree": 0, "too_close_to_tell": 1}}, "PBE0-D3(BJ) against ωB97M-V": {"on_each_member's_sign": {"agree": 4, "disagree": 0}, "on_each_pair's_order": {"agree": 5, "disagree": 0, "too_close_to_tell": 1}, "mean_difference": -1.8, "mean_absolute_difference_as_percent_of_the_mean_size": 2.9, "mean_absolute_difference_in_changes_between_members_as_percent_of_their_mean_size": 17.4}, "r²SCAN-D4 against ωB97M-V": {"on_each_member's_sign": {"agree": 4, "disagree": 0}, "on_each_pair's_order": {"agree": 5, "disagree": 0, "too_close_to_tell": 1}, "mean_difference": -1.1, "mean_absolute_difference_as_percent_of_the_mean_size": 2.7, "mean_absolute_difference_in_changes_between_members_as_percent_of_their_mean_size": 16.8}, "LC-ωPBE-D3(BJ) against ωB97M-V": {"on_each_member's_sign": {"agree": 4, "disagree": 0}, "on_each_pair's_order": {"agree": 5, "disagree": 0, "too_close_to_tell": 1}, "mean_difference": 11.1, "mean_absolute_difference_as_percent_of_the_mean_size": 11.7, "mean_absolute_difference_in_changes_between_members_as_percent_of_their_mean_size": 16.4}, "ωB97M-V in C-PCM against ωB97M-V": {"on_each_member's_sign": {"agree": 4, "disagree": 0}, "on_each_pair's_order": {"agree": 6, "disagree": 0}, "mean_difference": 3.82, "mean_absolute_difference_as_percent_of_the_mean_size": 4.1, "mean_absolute_difference_in_changes_between_members_as_percent_of_their_mean_size": 9.5}, "CCSD(T) against ωB97M-V": {"on_each_member's_sign": {"agree": 2, "disagree": 0}, "on_each_pair's_order": {"agree": 1, "disagree": 0}, "mean_difference": 14.1, "mean_absolute_difference_as_percent_of_the_mean_size": 17.0, "mean_absolute_difference_in_changes_between_members_as_percent_of_their_mean_size": 55.1}}}]}